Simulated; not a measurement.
{"property": "cleavage with guests", "host": "NiAl", "host_structure": "B2", "plane": "(1 1 0)", "guest": "Pt on Ni sites", "coverage": "2.16 per nm², which is 1 in 4 of the plane's own cells", "series": ["The cleavage of B2 NiAl on (1 1 0), with guests on Ni sites, 1 in 4 cells", "The cleavage of B2 NiAl on (1 1 0), with Pt on Ni sites"], "definition": "The guests lie in an ordered sheet at the cut. The work of separation is the energy to part the crystal at a cut, per unit area, and so is the sum of the two new faces' energies. The rigid one moves the two sides apart with no atom relaxed, and the traction is its slope with the opening. The relaxed work's change for each guest is the guest's energy on the new face less that in the crystal, which is the segregation energy in Rice and Wang's theory of embrittlement. A negative one weakens the crystal. The number of guests is fixed, as in a fast fracture, and every cell is neutral. The relaxed work takes them from their lowest form in the crystal to their lowest on a face, and the rigid one parts the crystal as it has relaxed around them. The rigid values are those of one cut. The cut one layer further along, or one that leaves the guests on the other half, can be weaker. Other defects of the same atoms in the crystal, such as an interstitial guest beside a vacancy, weren't searched, and may be lower. The z axis is the plane's normal, so a slab's upper face is (1 1 0).", "method": "r²SCAN in VASP 6.6.1 (a patched build), on 56 sites that are 14.2 Å thick, in a cell of 7.01 × 7.01 Å at 71°, with about 12.5 Å of vacuum once they're apart. The learned potential PET-MAD ranked the plane's cuts, of which r²SCAN's lowest was taken, and searched the clean faces for a reconstruction in this cell. It then relaxed the guest from the faces' outermost Ni sites, and from each sort of Ni site in the crystal, in 22 relaxations. r²SCAN relaxed the lowest forms, and every value and structure here is DFT's. In the crystal the plane's lattice and the cell's lean were held, and its height relaxed on the coarser mesh, so the traction at no opening isn't quite zero. Moments were tried with the guest in the crystal and on a face. In the guest's relaxations, the host's own atoms were given moments only on a face whose clean form has some. Proposed forms in which a layer peels off were left out, since in a metastable crystal they begin another phase. So were clean faces on which the search's heat or hard shakes had put an atom on another element's site, or sunk one metal below another, which takes diffusion. The slab's middle, with 8 of its atoms, was held as in the crystal. The rest was relaxed on 15 k-points, and the energy is on 36 k-points, with Methfessel–Paxton smearing of 0.2 eV and, where its faces differ, a dipole correction. A relaxation had that only if the slab has a gap and its two vacuum levels differ by over 1 eV. The closed cell has the same points in the plane, and its cut was opened by lengthening its third vector, with fewer points along that as it opens, which can move the curve's tail by up to 3% of the work. All values are from plane waves to 600 eV and the PAW datasets Ni_sv_GW, Al and Pt_sv_GW. Stresses were corrected for the basis's Pulay stress. Moments, parallel on each face, were tried on any d elements among the atoms that lose bonds. A magnetic state is given if it's over 4 meV lower, so where moments are just setting in, a traction can be too high by a few per cent of the peak. PBEsol, RPBE and r²SCAN+rVV10 repeated the key energies, and the traction at r²SCAN's peak, as single points on its structures, strained to their own lattices, but for r²SCAN+rVV10, which is on r²SCAN's. The other functionals had the starting moments of r²SCAN's magnetic states, and tried no others. Bader's charges are from critic2. Neighbours are listed out to 3.02 Å, or to 1.22 times the nearest one's distance if that is more, and gaps are those on the k-mesh. There is no spin–orbit coupling, zero-point motion or temperature.", "known_errors": "Values of this sort haven't been checked against measurements. In a few tests, a finer k-mesh, a thicker slab or single points in a second code, our DFT code, moved a guest's change in the relaxed work by about 0.01 eV, or under 1% of its cell's work. A harder search of 9 random cases moved none by over 0.01 eV. Those forms are included, but a face, or a guest on a site, may have a lower one too. The changes in the rigid work and the traction depend far more on the guest's form, and on how it lies to the cut: with N in AlN, two equally low forms give the first as 0.0 and −1.0 eV. ", "change_in_the_relaxed_work_eV_per_guest": {"r2SCAN": -0.72, "PBEsol": -0.64, "RPBE": -0.62, "r2SCAN+rVV10": -0.69}, "agreement_on_that_change": "The methods agree on the sign. They span 0.1 eV, or 15% of their mean size.", "change_in_the_relaxed_work_percent": {"r2SCAN": -7.0, "PBEsol": -6.1, "RPBE": -7.2, "r2SCAN+rVV10": -5.9}, "change_in_the_rigid_work_eV_per_guest": {"r2SCAN": -0.61, "PBEsol": -0.52, "RPBE": -0.51, "r2SCAN+rVV10": -0.57}, "change_in_the_peak_traction_percent": {"r2SCAN": -3.6, "PBEsol": -3.9, "RPBE": -3.8, "r2SCAN+rVV10": -3.6}, "agreement_on_the_traction's_change": "The methods agree on the sign. They span 0.3 percentage points, or 8% of their mean size.", "relaxed_work_of_separation_J_per_m2": {"with_guests": {"r2SCAN": 3.3, "PBEsol": 3.4, "RPBE": 2.67, "r2SCAN+rVV10": 3.79}, "clean": {"r2SCAN": 3.55, "PBEsol": 3.62, "RPBE": 2.88, "r2SCAN+rVV10": 4.03}}, "peak_traction_GPa": {"with_guests": {"r2SCAN": 27.0, "PBEsol": 26.0, "RPBE": 22.0, "r2SCAN+rVV10": 28.0}, "clean": {"r2SCAN": 28.0, "PBEsol": 27.0, "RPBE": 22.9, "r2SCAN+rVV10": 29.0}}, "cut": {"bonds_broken_in_the_cell": "16 Ni–Al of 2.48 Å, 8 Ni–Ni of 2.86 Å, 8 Al–Al of 2.86 Å", "outermost_atoms": "4 Ni + 4 Al on both faces", "gap_between_its_atomic_planes_ang": 2.02}, "perfect_crystal_r2SCAN": {"space_group": "Pm-3m (221)", "conventional_cell_to_which_the_indices_refer": {"a_ang": 2.86}, "atoms": [{"element": "Ni", "neighbours_ang": "8 Al at 2.477, 6 Ni at 2.860", "bader_charge_e": -1.86}, {"element": "Al", "neighbours_ang": "8 Ni at 2.477, 6 Al at 2.860", "bader_charge_e": 1.86}]}, "guest_in_the_crystal_r2SCAN": {"distance_from_the_cut's_middle_ang": 1.02, "neighbours_ang": "4 Al at 2.549, 4 Al at 2.560, 2 Ni at 2.819, 4 Ni at 2.875", "bader_charge_e": -2.94, "expansion_along_the_normal_ang": 0.06, "starts_on_the_coarser_mesh": [{"start": "one of the search's", "ended": "as the one given"}], "structure": {"cell_ang": [[5.721, -4.045, 0.0], [5.721, 4.045, 0.0], [0.0, -2.023, 14.223]], "atoms_ang": ["Ni 0.000 2.026 1.023", "Al -1.464 0.000 1.084", "Ni 0.000 4.043 3.062", "Al -1.428 2.022 3.057", "Ni 0.000 6.070 5.086", "Al -1.425 4.044 5.088", "Ni 0.000 8.088 7.105", "Al -1.433 6.069 7.105", "Ni 0.000 10.115 9.129", "Al -1.428 8.093 9.133", "Ni 0.000 12.132 11.168", "Al -1.428 10.113 11.165", "Al -1.464 12.071 13.207", "Ni 2.860 2.024 1.030", "Al 1.464 0.000 1.084", "Ni 2.846 4.043 3.074", "Al 1.428 2.022 3.057", "Ni 2.861 6.066 5.082", "Al 1.425 4.044 5.088", "Ni 2.861 8.092 7.109", "Al 1.433 6.069 7.105", "Ni 2.846 10.115 9.116", "Al 1.428 8.093 9.133", "Ni 2.860 12.135 11.161", "Al 1.428 10.113 11.165", "Ni 2.819 14.158 13.207", "Al 1.464 12.071 13.207", "Ni 5.721 2.021 1.026", "Al 4.293 0.001 1.025", "Ni 5.721 4.043 3.067", "Al 4.293 2.020 3.058", "Ni 5.721 6.061 5.081", "Al 4.288 4.044 5.085", "Ni 5.721 8.098 7.110", "Al 4.296 6.069 7.103", "Ni 5.721 10.116 9.124", "Al 4.293 8.091 9.134", "Ni 5.721 12.137 11.164", "Al 4.257 10.113 11.107", "Ni 5.721 14.158 13.207", "Al 4.257 12.200 13.206", "Ni 8.582 2.024 1.030", "Al 7.148 0.001 1.025", "Ni 8.596 4.043 3.074", "Al 7.148 2.020 3.058", "Ni 8.581 6.066 5.082", "Al 7.154 4.044 5.085", "Ni 8.581 8.092 7.109", "Al 7.146 6.069 7.103", "Ni 8.596 10.115 9.116", "Al 7.149 8.091 9.134", "Ni 8.582 12.135 11.161", "Al 7.185 10.113 11.107", "Ni 8.623 14.158 13.207", "Al 7.185 12.200 13.206", "Pt 0.000 14.158 13.207"]}}, "guest_on_a_face_r2SCAN": {"face": "upper", "height_over_the_host's_outermost_atom_ang": -0.09, "neighbours_ang": "2 Al at 2.502, 4 Al at 2.540, 2 Ni at 2.840, 2 Ni at 2.905", "bader_charge_e": -2.65, "work_function_eV": 4.87, "starts_on_the_coarser_mesh": [{"start": "one of the search's", "ended": "as the one given"}], "structure": {"cell_ang": [[5.721, -4.045, 0.0], [5.721, 4.045, 0.0], [0.0, 0.0, 24.6]], "atoms_ang": ["Ni 0.000 2.023 6.358", "Al -1.430 0.000 6.179", "Ni 0.000 4.045 8.299", "Al -1.430 2.023 8.262", "Ni 0.000 6.068 10.275", "Al -1.430 4.045 10.303", "Ni 0.000 8.091 12.318", "Al -1.430 6.068 12.318", "Ni 0.000 10.113 14.355", "Al -1.430 8.090 14.338", "Ni 0.000 12.111 16.343", "Al -1.439 10.113 16.378", "Al -1.457 12.080 18.498", "Ni 2.859 2.023 6.358", "Al 1.430 0.000 6.179", "Ni 2.860 4.045 8.299", "Al 1.430 2.023 8.262", "Ni 2.860 6.068 10.275", "Al 1.430 4.045 10.303", "Ni 2.860 8.091 12.318", "Al 1.430 6.068 12.318", "Ni 2.854 10.113 14.352", "Al 1.430 8.090 14.338", "Ni 2.860 12.136 16.353", "Al 1.439 10.113 16.378", "Ni 2.838 14.158 18.290", "Al 1.457 12.080 18.498", "Ni 5.721 2.023 6.358", "Al 4.291 0.000 6.179", "Ni 5.721 4.045 8.299", "Al 4.291 2.023 8.261", "Ni 5.721 6.068 10.276", "Al 4.291 4.045 10.303", "Ni 5.721 8.091 12.318", "Al 4.291 6.068 12.318", "Ni 5.721 10.113 14.375", "Al 4.291 8.091 14.338", "Ni 5.721 12.161 16.343", "Al 4.282 10.113 16.357", "Ni 5.721 14.158 18.272", "Al 4.264 12.192 18.498", "Ni 8.582 2.023 6.358", "Al 7.151 0.000 6.179", "Ni 8.581 4.045 8.299", "Al 7.151 2.023 8.261", "Ni 8.581 6.068 10.275", "Al 7.151 4.045 10.303", "Ni 8.581 8.091 12.318", "Al 7.151 6.068 12.318", "Ni 8.587 10.113 14.352", "Al 7.151 8.091 14.338", "Ni 8.581 12.136 16.353", "Al 7.159 10.113 16.357", "Ni 8.604 14.158 18.290", "Al 7.177 12.192 18.498", "Pt 0.000 14.158 18.404"]}}, "clean_slab_r2SCAN": {"work_function_eV": 4.87, "largest_move_from_the_crystal's_sites_ang": 0.11}, "rigid_opening_with_guests_r2SCAN": {"columns": ["opening_ang", "energy_J_per_m2", "traction_GPa"], "rows": ["0 | 0.0 | 0.19", "0.25 | 0.313 | 21.4", "0.45 | 0.802 | 26.0", "0.53 | 1.017 | 27.0", "0.65 | 1.334 | 25.7", "0.9 | 1.939 | 21.8", "1.4 | 2.789 | 12.9", "2.2 | 3.303 | 3.28", "apart | 3.534 | –"]}, "rigid_opening_clean_r2SCAN": {"columns": ["opening_ang", "energy_J_per_m2", "traction_GPa"], "rows": ["0 | 0.0 | 0.17", "0.25 | 0.322 | 21.9", "0.45 | 0.831 | 27.7", "0.52 | 1.025 | 28.0", "0.65 | 1.386 | 27.3", "0.9 | 2.027 | 23.4", "1.4 | 2.935 | 13.7", "2.2 | 3.5 | 3.41", "apart | 3.744 | –"]}, "run_times": ["r²SCAN relaxation of the crystal, in VASP (2 atoms): 230 s on 16 vCPUs (AMD EPYC).", "a search of cuts and their faces on the learned potential PET-MAD (14 atoms): 77 s on 16 vCPUs (AMD EPYC).", "r²SCAN relaxation of a slab, in VASP (14 atoms): 1,736 s on 16 vCPUs (AMD EPYC).", "r²SCAN trial of moments, in VASP (14 atoms): 523 s on 16 vCPUs (AMD EPYC).", "r²SCAN relaxation of a slab, from a shake, in VASP (14 atoms): 1,610 s on 16 vCPUs (AMD EPYC).", "a search of faces in a wider cell on the learned potential PET-MAD (56 atoms): 253 s on 16 vCPUs (Intel Xeon).", "r²SCAN relaxation of a slab, in VASP, 3 runs (56 atoms): 1,291 to 3,805 s each on 32 vCPUs (AMD EPYC).", "r²SCAN trial of moments, in VASP, 3 runs (56 atoms): 3,539 to 6,615 s each on 32 vCPUs (AMD EPYC, Intel Xeon).", "r²SCAN relaxation of a slab, from a shake, in VASP (56 atoms): 6,139 s on 32 vCPUs (AMD EPYC).", "a search of a guest's sites on the learned potential PET-MAD (56 atoms): 80 s on 16 vCPUs (AMD EPYC).", "r²SCAN single point of the closed cell, in VASP, 3 runs (56 atoms): 1,421 to 4,472 s each on 32 vCPUs (AMD EPYC).", "r²SCAN single point of a slab, in VASP, 4 runs (56 atoms): 3,327 to 15,647 s each on 32 vCPUs (AMD EPYC, Intel Xeon).", "r²SCAN single point of a partly opened cut, in VASP, 14 runs (56 atoms): 2,170 to 10,158 s each on 32 vCPUs (AMD EPYC, Intel Xeon).", "PBEsol relaxation of the crystal, in VASP (2 atoms): 21 s on 16 vCPUs (AMD EPYC).", "PBEsol single point of the closed cell, in VASP, 2 runs (56 atoms): 3,093 to 4,809 s each on 32 vCPUs (AMD EPYC, Intel Xeon).", "PBEsol single point of a slab, in VASP, 4 runs (56 atoms): 1,531 to 3,224 s each on 32 vCPUs (AMD EPYC).", "PBEsol single point of a partly opened cut, in VASP, 2 runs (56 atoms): 1,914 to 2,226 s each on 32 vCPUs (AMD EPYC).", "RPBE relaxation of the crystal, in VASP (2 atoms): 35 s on 16 vCPUs (AMD EPYC).", "RPBE single point of the closed cell, in VASP, 2 runs (56 atoms): 1,835 to 3,046 s each on 32 vCPUs (AMD EPYC).", "RPBE single point of a slab, in VASP, 4 runs (56 atoms): 2,106 to 3,711 s each on 32 vCPUs (AMD EPYC).", "RPBE single point of a partly opened cut, in VASP, 2 runs (56 atoms): 2,249 to 4,172 s each on 32 vCPUs (AMD EPYC).", "r²SCAN+rVV10 single point of the closed cell, in VASP, 2 runs (56 atoms): 1,613 to 6,230 s each on 32 vCPUs (AMD EPYC, Intel Xeon).", "r²SCAN+rVV10 single point of a slab, in VASP, 4 runs (56 atoms): 2,456 to 4,874 s each on 32 vCPUs (AMD EPYC).", "r²SCAN+rVV10 single point of a partly opened cut, in VASP, 2 runs (56 atoms): 2,231 to 4,044 s each on 32 vCPUs (AMD EPYC).", "r²SCAN relaxation of the crystal with its guest, in VASP (56 atoms): 3,205 s on 32 vCPUs (AMD EPYC)."]}